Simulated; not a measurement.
{"formula": "Mn2Ni9Bi", "space_group": "P4/mmm", "property": "magnetocrystalline anisotropy and orbital moments", "method": {"name": "r²SCAN with spin–orbit coupling, in the projected form, by second variation, summed by tetrahedra", "program": "dft", "known_error": "On 20 ferromagnetic metals in our tests, given their measured structures and orders, it had the measured easy direction for 16 and the anisotropy constant within a factor of two for 10, but another order can reverse its sign. r²SCAN has no unique form for spins that can tilt. On 60 random magnets with small cells, in the DFT code but with smearing, older PAW data and coarser k-meshes, the spin–orbit part in its multicollinear form, which we trust less, differed from the projected form's by a median of 21%, and had the other sign for 6. In the projected form, second variation came within 10% of self-consistent runs for 56 of the 58 of those that had both."}, "notes": ["The anisotropy field is 2K/M, the magnetic hardness is √(K/μ₀M²), and the bound on the energy product is for a coercivity as large as that field.", "With so heavy an element, second variation can be a third off a self-consistent result.", "The anisotropy is for 0 K, and includes the dipolar energy. We haven't tested the orbital moments against measurements.", "An element's sites are numbered as they come in the structure.", "The remaining notes are on the crystal's structure and ground state.", "r²SCAN can give a metal moments that are too large, or that the real one lacks, and can choose the wrong order."], "structure": {"cell": {"a": 3.649, "c": 10.837}, "sites": [["Mn", "2g", 0, 0, 0.3433], ["Ni", "1c", 0.5, 0.5, 0], ["Ni", "2e", 0, 0.5, 0.5], ["Ni", "2h", 0.5, 0.5, 0.3398], ["Ni", "4i", 0, 0.5, 0.1842], ["Bi", "1a", 0, 0, 0]], "relaxed_in": "r²SCAN", "starting_structure": "a guess, made by putting other elements into a known structure and scaling its cell"}, "values": {"anisotropy_constant_MJ_per_m3": 2.72, "anisotropy_energy_meV_per_magnetic_atom": 0.24, "easy_axis": "c", "direction_is_clear_of_the_k_point_error": true, "anisotropy_field_T": 7.0, "magnetic_hardness_parameter": 1.89, "bound_on_the_energy_product_kJ_per_m3": 190, "spin_magnetisation_T": 0.98, "orbital_moments_μB": {"spins along c": {"Mn": 0.011, "Ni1": 0.025, "Ni2": 0.042, "Ni3": 0.042, "Ni4": 0.038}, "spins along a": {"Mn": 0.016, "Ni1": 0.032, "Ni2": 0.039, "Ni3": 0.042, "Ni4": 0.036}}}, "ground_state": {"method": "r²SCAN", "program": "dft", "energy_above_hull_meV_per_atom": 87, "magnetic_order": "ferromagnetic"}, "notes_on_the_results": {"notes": ["Spin–orbit coupling is added to the collinear state by second variation. In r²SCAN the spin moments within atomic spheres are Mn 3.58, Ni1 0.23, Ni2 0.78, Ni3 0.77, Ni4 0.54 μB. The magnetic atoms are taken to be those of Mn, Ni2, Ni3 and Ni4.", "The easy axis is c. Spins at right angles to it, along a, cost 0.245 meV per magnetic atom more, so K = 2.72 MJ/m³, to within about 0.16 from the k-points and how they are summed.", "In meV per magnetic atom, the energy along a less that along c is made of +0.233 from spin–orbit coupling in second variation with smearing, +0.024 from removing the smearing and −0.011 from the dipolar fields between the atoms (without a sample's shape). Half the change in each element's spin–orbit energy is Mn +0.004, Ni +0.040, Bi +0.185. That splits what two elements cause together equally between them, and would add up to the first part if second order were exact.", "Orbital moments are means over a site's atoms, projected on orthogonalised (Löwdin) atomic orbitals, in second variation, and positive where parallel to the atom's spin.", "The dipolar part is summed over the spin density of the run without spin–orbit coupling. It leaves out each atom's field on itself, taking an atom to be all the points that lie nearest to it.", "In its projected form, r²SCAN sees the spin density only along the direction that is being tested, so a tilt of the spins away from that direction has no exchange field.", "The finest k-mesh has 2,304 points. The directions' energies are summed on it by tetrahedra, which have no smearing but converge more slowly with the k-mesh. The density, the spin and orbital moments and the elements' shares have a Gaussian smearing of 0.1 eV. The PAW data and the cutoff, of 528 eV, are the defaults of the DFT code."]}, "run_times": {"this_property": ["r²SCAN single point (12 atoms, 288 k-points, spin-polarised): 22 s on 8 vCPUs (Intel Xeon).", "NumPy and SciPy, dipolar sum over the spin density: 5 s on 8 vCPUs (Intel Xeon).", "r²SCAN single point with force-theorem magnetic anisotropy, continued from the converged state (12 atoms, 288 k-points, 2,304-point k-mesh for the non-self-consistent bands, spin-polarised): 3.0 min on 8 vCPUs (Intel Xeon).", "Together these used 28 vCPU-minutes."]}}